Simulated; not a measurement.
{"series": "Pairs of Cl on a site of O with a defect on a site of O in monoclinic ZrO2, at the charge +2", "what_changes": "the partner", "about": "These values are gathered from the members' own records, and the series may have further members that aren't given here. A pair of members is compared in the methods that have both. The methods disagree on it if two put it in opposite orders, each by more than any stated margin, and it's otherwise too close to tell if one is within that margin. Signs are counted likewise. A percentage is null where the mean size is within the margin. Agreement between methods doesn't show that they're right.", "quantities": [{"quantity": "the relaxation volume with the Fermi level tied to the conduction band's edge, in Å³", "methods_and_checks": ["Plane-wave PAW DFT, from supercells' stresses, with each method on its own lattice. Against measurements, and as a share of their mean size, HSE06 missed the volumes of 12 dopants in Si, Ge, GaAs and diamond by 20% on average, the pressure shifts of 16 levels in Si, Ge, GaAs and InP by 19%, and the traceless dipoles of 6 defects in Si and diamond by 26%, with every clear sign right. Most of those levels' shifts are largely the band's own. No other host was checked, and so no oxide or nitride."], "members": [{"member": "F on a site of O", "HSE06": 4.1, "DD-r²SCAN": 1.7, "r²SCAN": 2.0}, {"member": "a vacancy of O", "HSE06": 2.9, "DD-r²SCAN": 1.6, "r²SCAN": 1.9}], "agreement": {"margin": 0.7, "all methods": {"on_each_member's_sign": {"agree": 2, "disagree": 0}, "on_each_pair's_order": {"agree": 0, "disagree": 0, "too_close_to_tell": 1}}, "DD-r²SCAN against HSE06": {"on_each_member's_sign": {"agree": 2, "disagree": 0}, "on_each_pair's_order": {"agree": 0, "disagree": 0, "too_close_to_tell": 1}, "mean_difference": -1.85, "mean_absolute_difference_as_percent_of_the_mean_size": 52.9, "mean_absolute_difference_in_changes_between_members_as_percent_of_their_mean_size": 91.7}, "r²SCAN against HSE06": {"on_each_member's_sign": {"agree": 2, "disagree": 0}, "on_each_pair's_order": {"agree": 0, "disagree": 0, "too_close_to_tell": 1}, "mean_difference": -1.55, "mean_absolute_difference_as_percent_of_the_mean_size": 44.3, "mean_absolute_difference_in_changes_between_members_as_percent_of_their_mean_size": 91.7}}}]}